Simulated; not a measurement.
{"reaction": "HfCpCl3 + Si(NH2)4 → Hf(NH2)Cl3 + Si(NH2)3(cyclo[CHCHCHCHCH])", "site": "Si(NH2)4 stands for an amino group. The surface is silicon nitride.", "what": "Exchange. It breaks Hf–C and Si–N, and makes Hf–N and Si–C.", "abbreviations": {"Cp": "cyclopentadienyl, C5H5"}, "about": "In area-selective deposition, unwanted growth often starts at a few sites or flaws of the surface that should stay bare. This is one first reaction at such a site, of a precursor, a fragment of one, an inhibitor, a co-reactant or a by-product. The second reactant is a small molecule that stands for one site of a surface, and its other groups only cap the bonds that would go on into the solid. It's free in the gas, so it lacks the solid's stiffness, crowding and neighbouring sites, and a cap that bends round and binds can set a value or a trend. Each molecule is taken as a monomer, though some dimerise, as many of Al's do. The entropies and rates are those of two free molecules, so they don't give a chance of sticking to a surface. The reaction was listed by rule, so the same pair may react faster in another way, and its molecules may never have been made. A complex may be held by a cap, and needn't be the lowest. Formulas show which atoms were joined at the start, and no multiple bonds.", "method": {"program": "PySCF 2.15.1, in Gaussian basis sets with density fitting. Elements beyond Kr have scalar-relativistic core potentials, and lighter ones no relativity.", "search": "The learned potential OrbMol-v2 searched each molecule's shapes, conformers and spins. It sought the path from random guesses with the bonds half made, and by drawing the free molecules together, and followed each saddle down on both sides. Isomers of one complex are taken to interconvert freely.", "structures": "The lowest few forms of each molecule and the lowest path's saddles were relaxed in ωB97X-D3(BJ), in def2-TZVP with def2-SVP on C and H. So were that path's intermediates, and the reactants' complex and the deepest one where the potential binds them by over 34 kJ/mol, in one whole spin. That functional also gave the harmonic vibrations (by finite differences), the dipoles, the Mayer bond orders and the Hirshfeld charges, whose free atoms are spherical, spin-restricted Hartree–Fock ones.", "energies": "Single points on those structures in def2-TZVPD, with no counterpoise correction. ωB97M-V is the main method, and each molecule has the spin that is lowest in it. Open shells are unrestricted, and so is a singlet saddle, pair's complex or molecule with a partly filled d shell, where ωB97X-D3(BJ) finds that lower. Those states were tested for stability only in that functional, from which the others start. The d⁰ molecules of Cr, Ru and Os were tested too, unless a doubt says otherwise, but are taken as open shells only where all four functionals prefer that by 8 kJ/mol or more, since exact exchange favours it. Other singlet molecules are restricted and untested. r²SCAN has no exact exchange, and usually puts barriers too low. Spin–orbit coupling is left out, but for the levels of free O, OH and halogen atoms, which are from separate first-order PBE0 runs in our DFT code.", "CCSD(T)": "On restricted Hartree–Fock orbitals with a frozen core, in def2-TZVPP, plus MP2's change on going to def2-QZVPP. It isn't extrapolated to a complete basis. Transition metals' outer s and p shells, and the d shells of Ga to Br and In to I, are correlated in these valence bases with no counterpoise correction, which overbinds their saddles and complexes (by up to 26 kJ/mol, or 39%, in a few tests in MP2).", "thermal_terms": "Ideal gases at 1 bar, of rigid rotors with unscaled harmonic vibrations, each in one conformer. The entropy of modes under about 100 cm⁻¹ is damped by Grimme's formula. All the methods share these terms.", "rates": "Transition-state theory from the free reactants over each saddle, with Eckart's tunnelling. That is in series with their meeting, as hard spheres 5 Å across, and with the products' parting, by detailed balance with such a meeting (or for a single product, with its falling apart at kT/h). They're forward rates, in the limit of high pressure, with any complex in a steady state. An error of 10 kJ/mol changes one eightfold at 300 °C. The shared entropies' error can be tenfold too, and isn't in the spread."}, "known_errors": ["Against measurements on small molecules, ωB97M-V missed three of our five marks. Its reaction enthalpies are off by 7 kJ/mol on average (8%) in 27 cases with no transition metal, which passed, and by 20 (24%) in 14 with one, which missed. Its 16 rates of abstraction are off threefold on average, which passed. Its 12 other rates are off twentyfold, and their changes between like cases by 106%, which missed. The worst are its only two of transition metals: Ti(NMe2)4 with NH3 is ten million times too slow, for no known reason, and Fe(CO)4 with H2, which changes spin, 20,000 times too fast. Its 20 activation energies are off by 7 kJ/mol (42%), which missed. In that order CCSD(T), which lacks that Ti case, is off by 6%, 16%, elevenfold, eightfold and 21%. Four more cases have no calculated rate. Nearly all the rates are of silanes and germanes, and none is of Mo, W, Ru, Rh or Ir, nor of an exchange between centres, a silylation, an addition to an oxo or a transfer of O.", "In 47 random cases with a rate, most of them small, a separate search from other random starts gave one over ten times higher in 1 (2%), by 300,000 times, and over ten times lower in 2.", "DFT refines only the potential's lowest saddle for a stage, unless that fails. ", "No site's model was checked against a measurement on a surface. So a small difference between two sites may be chance."], "molecules": {"HfCpCl3": {"spin": "singlet", "reacting_bonds": ["Hf–C 2.47 Å, order 0.37; summed over that group's 5 donor atoms, 1.82"], "charges_e": ["Hf +0.56"], "dipole_D": 4.32, "symmetry_number": 1}, "Si(NH2)4": {"spin": "singlet", "reacting_bonds": ["Si–N 1.72 Å, order 1.18"], "charges_e": ["Si +0.46"], "dipole_D": 0.01, "symmetry_number": 4}, "Hf(NH2)Cl3": {"spin": "singlet", "reacting_bonds": ["Hf–N 2.00 Å, order 1.21"], "charges_e": ["Hf +0.70"], "dipole_D": 2.76, "symmetry_number": 1}, "Si(NH2)3(cyclo[CHCHCHCHCH])": {"spin": "singlet", "reacting_bonds": ["Si–C 1.91 Å, order 0.92"], "charges_e": ["Si +0.45"], "dipole_D": 1.3, "symmetry_number": 1}}, "reaction_enthalpy_at_298_K_kJ_mol": {"ωB97M-V": 144.9, "PW6B95-D3(BJ)": 151.3, "PBE0-D3(BJ)": 139.1, "r²SCAN-D4": 134.0, "CCSD(T)": 147.1, "range": "17.3 kJ/mol, 12% of their mean size", "signs": "agree"}, "of_which_zero_point_kJ_mol": -11.4, "reaction_entropy_at_298_K_J_mol_K": 62.1, "ωB97M-V_reaction_free_energy_at_1_bar_kJ_mol": {"100 °C": 122.2, "200 °C": 116.6, "300 °C": 111.0, "400 °C": 105.5}, "paths": [{"whole_spin": "singlet", "tries": 248, "path": "The lowest found. A lower one may exist.", "stages": [{"imaginary_mode_cm-1": "147i", "enthalpy_over_the_free_reactants_at_298_K_kJ_mol": {"ωB97M-V": 84.4, "PW6B95-D3(BJ)": 81.5, "PBE0-D3(BJ)": 77.4, "r²SCAN-D4": 79.6, "range": "7.0 kJ/mol, 9% of their mean size", "signs": "agree"}, "of_which_zero_point_kJ_mol": 8.8, "entropy_at_298_K_J_mol_K": -213.9, "parting": ["Hf–C 2.51 Å, order 0.43; summed over that group's 5 donor atoms, 0.61", "Si–N 1.88 Å, order 0.89"], "forming": ["Hf–N 2.24 Å, order 0.63", "Si–C 2.38 Å, order 0.38"], "other_bonds_between_the_two": ["Hf–N 2.34 Å, order 0.48", "C–Si 2.57 Å, order 0.26"], "charge_on_the_first_reactants_atoms_e": -0.22, "structure_Å": "Hf 0.00 0.00 0.00; C -1.86 -2.49 -0.99; H -1.31 -3.39 -0.72; C -2.10 -1.38 -0.11; H -2.00 -1.41 0.98; C -2.84 -0.41 -0.83; H -3.30 0.48 -0.40; C -2.99 -0.88 -2.17; H -3.68 -0.48 -2.90; C -2.41 -2.19 -2.23; H -2.38 -2.83 -3.11; Cl 1.06 -2.00 0.69; Cl -0.91 1.01 1.96; Cl 2.07 1.15 -0.36; N -0.19 -0.29 -2.21; H 0.69 0.00 -2.64; H -0.39 -1.24 -2.50; Si -1.54 0.96 -2.58; N -2.98 1.96 -2.74; H -3.51 2.23 -1.92; H -3.62 1.76 -3.49; N -0.87 1.84 -1.15; H -1.50 2.49 -0.69; H -0.03 2.37 -1.39; N -1.02 1.18 -4.19; H -1.45 1.87 -4.79; H -0.32 0.64 -4.65"}, {"saddle_between": "an intermediate with both the old and the new bonds and the products' complex, by descents in DFT", "imaginary_mode_cm-1": "32i", "enthalpy_over_the_free_reactants_at_298_K_kJ_mol": {"ωB97M-V": 67.6, "PW6B95-D3(BJ)": 76.7, "PBE0-D3(BJ)": 70.3, "r²SCAN-D4": 73.4, "range": "9.1 kJ/mol, 13% of their mean size", "signs": "agree"}, "of_which_zero_point_kJ_mol": 0.4, "entropy_at_298_K_J_mol_K": -190.6, "parting": ["Hf–C 3.00 Å, order 0.18; summed over that group's 5 donor atoms, 0.32", "Si–N 2.79 Å, order 0.11"], "forming": ["Hf–N 2.09 Å, order 0.98", "Si–C 1.89 Å, order 0.94"], "other_bonds_between_the_two": ["Hf–N 2.35 Å, order 0.46"], "charge_on_the_first_reactants_atoms_e": -0.11, "structure_Å": "Hf 0.00 0.00 0.00; C -3.38 1.73 -0.08; H -3.99 1.69 -0.99; C -2.04 2.33 -0.01; H -1.53 2.83 -0.84; C -1.58 2.21 1.27; H -0.65 2.65 1.65; C -2.59 1.48 2.10; H -2.92 2.11 2.95; C -3.71 1.24 1.14; H -4.63 0.72 1.41; Cl -0.32 0.57 -2.28; Cl 1.63 1.72 0.55; Cl 1.34 -1.94 -0.10; N -2.65 -1.45 3.09; H -3.03 -1.72 3.98; H -3.06 -1.92 2.30; Si -1.77 0.00 2.95; N -1.83 -0.95 0.32; H -1.77 -1.96 0.41; H -2.65 -0.73 -0.23; N -1.46 0.61 4.53; H -2.14 1.16 5.03; H -0.87 0.10 5.18; N -0.11 -0.27 2.33; H 0.58 0.31 2.80; H 0.17 -1.24 2.46"}], "lowest_complexes_found": [{"what": "an intermediate with both the old and the new bonds", "enthalpy_over_the_free_reactants_at_298_K_kJ_mol": {"ωB97M-V": 65.4, "PW6B95-D3(BJ)": 68.7, "PBE0-D3(BJ)": 62.7, "r²SCAN-D4": 66.6, "range": "6.0 kJ/mol, 9% of their mean size", "signs": "agree"}, "entropy_at_298_K_J_mol_K": -203.9, "parting": ["Hf–C 2.90 Å, order 0.20; summed over that group's 5 donor atoms, 0.41", "Si–N 2.00 Å, order 0.69"], "forming": ["Hf–N 2.20 Å, order 0.71", "Si–C 1.95 Å, order 0.85"], "other_bonds_between_the_two": ["Hf–N 2.29 Å, order 0.55"], "charge_on_the_first_reactants_atoms_e": -0.07}]}], "rates": {"°C": [100, 200, 300, 400], "log10_rate_constant_cm3_per_molecule_and_s": {"ωB97M-V": [-29.5, -26.8, -25.1, -23.9], "PW6B95-D3(BJ)": [-29.1, -26.5, -24.9, -23.7], "PBE0-D3(BJ)": [-28.5, -26.1, -24.5, -23.3], "r²SCAN-D4": [-28.8, -26.3, -24.7, -23.5], "range": [1.0, 0.7, 0.6, 0.6]}, "ωB97M-V_log10_chance_per_collision": [-19.9, -17.3, -15.6, -14.4], "ωB97M-V_limited_at_300_°C_by": "a saddle", "ωB97M-V_tunnelling_factor_at_the_highest_saddle": [1.0, 1.0, 1.0, 1.0]}, "doubts": ["Some of these results are doubtful; see the notes after them."], "notes_on_the_results": {"doubts": ["The highest saddle is also held by another of the model's groups (Hf–N 2.34 Å, order 0.48). Unless that is a neighbouring group of the site itself, a surface may not offer it, so the saddle may lie too low."]}, "run_times": ["search over shapes, conformers and spins, with the learned potential OrbMol-v2, 4 runs (7 to 20 atoms): 20 to 74 s each on 4 vCPUs (AMD EPYC, Intel Xeon).", "ωB97X-D3(BJ) relaxations and vibrations, and single points in four functionals, in PySCF, 4 runs (7 to 20 atoms): 221 to 1,189 s each on 8 vCPUs (AMD EPYC).", "search for a reaction's path, with the learned potential OrbMol-v2, 2 runs (27 atoms): 1,637 to 2,058 s each on 16 vCPUs (AMD EPYC).", "ωB97X-D3(BJ) saddle search and vibrations, and single points in four functionals, in PySCF, 2 runs (27 atoms): 4,028 to 7,909 s each on 32 vCPUs (AMD EPYC).", "ωB97X-D3(BJ) relaxation of a complex, its vibrations, and single points in four functionals, in PySCF, 2 runs (27 atoms): 3,155 to 3,663 s each on 32 vCPUs (AMD EPYC).", "CCSD(T) in a triple-zeta basis, and MP2 in that and a quadruple-zeta one, in PySCF, 2 runs (14 to 20 atoms): 2,659 to 5,719 s each on 32 vCPUs (AMD EPYC).", "CCSD(T) in a triple-zeta basis, and MP2 in that and a quadruple-zeta one, in PySCF, 2 runs (7 to 13 atoms): 579 to 657 s each on 8 vCPUs (AMD EPYC)."]}